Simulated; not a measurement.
{"formula": "GeTa3(PO4)6", "space_group": "R3", "property": "infrared spectrum", "method": {"name": "PBEsol+U (U = 2.5 eV on Ta), from the harmonic vibrations at Γ and the Born charges", "program": "dft", "known_error": "In our tests of r²SCAN on 200 measured infrared and Raman lines of 41 crystals, half of the frequencies were within 1.6% and nine in ten within 7%, soft ones worst, but no intensity was compared with a measurement; none of those tests was on a magnet or was in PBEsol+U."}, "notes": ["By symmetry, the optical modes are 33A + 33E, seen in both Raman and infrared spectra.", "Only a few kinds of bond are examined in naming a mode's motion, so it may also stretch others.", "The lines are at their harmonic, transverse frequencies. Stability away from Γ wasn't calculated. Intensities are areas, averaged over directions and for a mole of the formula as it's written. A relative one has the largest as 100. Brackets give the direction of the field that is absorbed. Only the main shares of the kinetic energy are given.", "The values leave out spin–orbit coupling.", "The remaining notes are on the crystal's structure and ground state.", "The magnetic orders were compared without spin–orbit coupling, which is strong on Ta, and can change which is lowest.", "r²SCAN can choose the wrong magnetic order, or give one to a crystal that really has none."], "caution": "Some of these results are doubtful; see the notes after them.", "values": {"infrared_active_lines": 66, "strongest_line_cm-1": 933, "its_intensity_km_per_mol": 9862, "total_intensity_km_per_mol": 44378, "highest_polar_longitudinal_frequency_cm-1": 1230, "lines": [{"frequency_cm-1": 48, "symmetry": "E (⊥ c)", "relative_intensity": 0, "raman_active": true, "kinetic_energy": "O 86%", "motion": "turns PO₄ groups"}, {"frequency_cm-1": 84, "symmetry": "A (∥ c)", "relative_intensity": 0, "raman_active": true, "kinetic_energy": "O 90%", "motion": "turns PO₄ groups"}, {"frequency_cm-1": 90, "symmetry": "E (⊥ c)", "relative_intensity": 1, "raman_active": true, "kinetic_energy": "O 65%, Ta 29%"}, {"frequency_cm-1": 101, "symmetry": "A (∥ c)", "relative_intensity": 0, "raman_active": true, "kinetic_energy": "Ta 56%, O 38%"}, {"frequency_cm-1": 121, "symmetry": "E (⊥ c)", "relative_intensity": 0, "raman_active": true, "kinetic_energy": "O 68%, Ta 24%"}, {"frequency_cm-1": 128, "symmetry": "A (∥ c)", "relative_intensity": 0, "raman_active": true, "kinetic_energy": "Ta 46%, O 40%"}, {"frequency_cm-1": 135, "symmetry": "A (∥ c)", "relative_intensity": 0, "raman_active": true, "kinetic_energy": "O 56%, P 21%, Ta 20%", "motion": "shifts PO₄ groups"}, {"frequency_cm-1": 136, "symmetry": "E (⊥ c)", "relative_intensity": 0, "raman_active": true, "kinetic_energy": "O 50%, Ta 30%, P 16%"}, {"frequency_cm-1": 148, "symmetry": "E (⊥ c)", "relative_intensity": 1, "raman_active": true, "kinetic_energy": "O 42%, Ta 39%, P 18%"}, {"frequency_cm-1": 158, "symmetry": "A (∥ c)", "relative_intensity": 0, "raman_active": true, "kinetic_energy": "O 73%", "motion": "turns PO₄ groups"}, {"frequency_cm-1": 164, "symmetry": "E (⊥ c)", "relative_intensity": 2, "raman_active": true, "kinetic_energy": "O 49%, Ge 20%, Ta 17%"}, {"frequency_cm-1": 175, "symmetry": "A (∥ c)", "relative_intensity": 0, "raman_active": true, "kinetic_energy": "O 69%, P 19%", "motion": "shifts PO₄ groups"}, {"frequency_cm-1": 194, "symmetry": "E (⊥ c)", "relative_intensity": 2, "raman_active": true, "kinetic_energy": "O 71%, Ta 19%"}, {"frequency_cm-1": 196, "symmetry": "A (∥ c)", "relative_intensity": 0, "raman_active": true, "kinetic_energy": "O 91%", "motion": "turns PO₄ groups"}, {"frequency_cm-1": 209, "symmetry": "A (∥ c)", "relative_intensity": 0, "raman_active": true, "kinetic_energy": "O 75%", "motion": "shifts PO₄ groups"}, {"frequency_cm-1": 214, "symmetry": "E (⊥ c)", "relative_intensity": 6, "raman_active": true, "kinetic_energy": "O 78%"}, {"frequency_cm-1": 220, "symmetry": "A (∥ c)", "relative_intensity": 3, "raman_active": true, "kinetic_energy": "O 79%", "motion": "turns PO₄ groups"}, {"frequency_cm-1": 234, "symmetry": "A (∥ c)", "relative_intensity": 2, "raman_active": true, "kinetic_energy": "O 59%, Ta 31%"}, {"frequency_cm-1": 235, "symmetry": "E (⊥ c)", "relative_intensity": 3, "raman_active": true, "kinetic_energy": "O 79%", "motion": "turns PO₄ groups"}, {"frequency_cm-1": 257, "symmetry": "E (⊥ c)", "relative_intensity": 7, "raman_active": true, "kinetic_energy": "O 75%, Ta 21%"}, {"frequency_cm-1": 263, "symmetry": "E (⊥ c)", "relative_intensity": 1, "raman_active": true, "kinetic_energy": "O 81%"}, {"frequency_cm-1": 263, "symmetry": "A (∥ c)", "relative_intensity": 9, "raman_active": true, "kinetic_energy": "O 59%, Ge 26%"}, {"frequency_cm-1": 282, "symmetry": "E (⊥ c)", "relative_intensity": 7, "raman_active": true, "kinetic_energy": "O 68%, Ge 18%"}, {"frequency_cm-1": 297, "symmetry": "A (∥ c)", "relative_intensity": 0, "raman_active": true, "kinetic_energy": "O 85%"}, {"frequency_cm-1": 303, "symmetry": "A (∥ c)", "relative_intensity": 0, "raman_active": true, "kinetic_energy": "O 78%"}, {"frequency_cm-1": 308, "symmetry": "E (⊥ c)", "relative_intensity": 3, "raman_active": true, "kinetic_energy": "O 89%"}, {"frequency_cm-1": 319, "symmetry": "E (⊥ c)", "relative_intensity": 24, "raman_active": true, "kinetic_energy": "O 81%"}, {"frequency_cm-1": 337, "symmetry": "A (∥ c)", "relative_intensity": 13, "raman_active": true, "kinetic_energy": "O 87%"}, {"frequency_cm-1": 355, "symmetry": "E (⊥ c)", "relative_intensity": 2, "raman_active": true, "kinetic_energy": "O 90%", "motion": "bends PO₄ groups"}, {"frequency_cm-1": 363, "symmetry": "A (∥ c)", "relative_intensity": 0, "raman_active": true, "kinetic_energy": "O 87%", "motion": "shifts PO₄ groups"}, {"frequency_cm-1": 365, "symmetry": "E (⊥ c)", "relative_intensity": 9, "raman_active": true, "kinetic_energy": "O 87%"}, {"frequency_cm-1": 394, "symmetry": "E (⊥ c)", "relative_intensity": 0, "raman_active": true, "kinetic_energy": "O 94%", "motion": "bends PO₄ groups"}, {"frequency_cm-1": 400, "symmetry": "A (∥ c)", "relative_intensity": 0, "raman_active": true, "kinetic_energy": "O 96%", "motion": "bends PO₄ groups"}, {"frequency_cm-1": 403, "symmetry": "E (⊥ c)", "relative_intensity": 0, "raman_active": true, "kinetic_energy": "O 95%", "motion": "bends PO₄ groups"}, {"frequency_cm-1": 421, "symmetry": "A (∥ c)", "relative_intensity": 0, "raman_active": true, "kinetic_energy": "O 97%", "motion": "bends PO₄ groups"}, {"frequency_cm-1": 424, "symmetry": "A (∥ c)", "relative_intensity": 0, "raman_active": true, "kinetic_energy": "O 88%", "motion": "bends PO₄ groups"}, {"frequency_cm-1": 428, "symmetry": "E (⊥ c)", "relative_intensity": 0, "raman_active": true, "kinetic_energy": "O 96%", "motion": "bends PO₄ groups"}, {"frequency_cm-1": 438, "symmetry": "A (∥ c)", "relative_intensity": 0, "raman_active": true, "kinetic_energy": "O 93%", "motion": "bends PO₄ groups"}, {"frequency_cm-1": 522, "symmetry": "E (⊥ c)", "relative_intensity": 0, "raman_active": true, "kinetic_energy": "O 54%, P 45%", "motion": "bends PO₄ groups"}, {"frequency_cm-1": 536, "symmetry": "A (∥ c)", "relative_intensity": 0, "raman_active": true, "kinetic_energy": "O 48%, P 46%", "motion": "bends PO₄ groups"}, {"frequency_cm-1": 539, "symmetry": "E (⊥ c)", "relative_intensity": 0, "raman_active": true, "kinetic_energy": "O 52%, P 46%", "motion": "bends PO₄ groups"}, {"frequency_cm-1": 549, "symmetry": "A (∥ c)", "relative_intensity": 0, "raman_active": true, "kinetic_energy": "O 54%, P 45%", "motion": "bends PO₄ groups"}, {"frequency_cm-1": 552, "symmetry": "E (⊥ c)", "relative_intensity": 1, "raman_active": true, "kinetic_energy": "O 54%, P 40%", "motion": "bends PO₄ groups"}, {"frequency_cm-1": 559, "symmetry": "A (∥ c)", "relative_intensity": 0, "raman_active": true, "kinetic_energy": "O 54%, P 46%", "motion": "bends PO₄ groups"}, {"frequency_cm-1": 563, "symmetry": "E (⊥ c)", "relative_intensity": 0, "raman_active": true, "kinetic_energy": "O 57%, P 36%", "motion": "bends PO₄ groups"}, {"frequency_cm-1": 566, "symmetry": "A (∥ c)", "relative_intensity": 0, "raman_active": true, "kinetic_energy": "O 58%, P 36%", "motion": "bends PO₄ groups"}, {"frequency_cm-1": 610, "symmetry": "E (⊥ c)", "relative_intensity": 0, "raman_active": true, "kinetic_energy": "O 60%, P 38%", "motion": "bends PO₄ groups"}, {"frequency_cm-1": 613, "symmetry": "A (∥ c)", "relative_intensity": 6, "raman_active": true, "kinetic_energy": "O 55%, P 45%", "motion": "bends PO₄ groups"}, {"frequency_cm-1": 636, "symmetry": "E (⊥ c)", "relative_intensity": 0, "raman_active": true, "kinetic_energy": "O 62%, P 33%", "motion": "bends PO₄ groups"}, {"frequency_cm-1": 641, "symmetry": "A (∥ c)", "relative_intensity": 0, "raman_active": true, "kinetic_energy": "O 63%, P 31%", "motion": "bends PO₄ groups"}, {"frequency_cm-1": 933, "symmetry": "E (⊥ c)", "relative_intensity": 100, "raman_active": true, "kinetic_energy": "O 67%, P 33%", "motion": "stretches P–O antisymmetrically"}, {"frequency_cm-1": 949, "symmetry": "A (∥ c)", "relative_intensity": 0, "raman_active": true, "kinetic_energy": "O 65%, P 35%", "motion": "stretches P–O antisymmetrically"}, {"frequency_cm-1": 959, "symmetry": "E (⊥ c)", "relative_intensity": 20, "raman_active": true, "kinetic_energy": "O 65%, P 35%", "motion": "stretches P–O antisymmetrically"}, {"frequency_cm-1": 970, "symmetry": "E (⊥ c)", "relative_intensity": 21, "raman_active": true, "kinetic_energy": "O 68%, P 32%", "motion": "stretches P–O antisymmetrically"}, {"frequency_cm-1": 993, "symmetry": "E (⊥ c)", "relative_intensity": 15, "raman_active": true, "kinetic_energy": "O 66%, P 34%", "motion": "stretches P–O antisymmetrically"}, {"frequency_cm-1": 996, "symmetry": "A (∥ c)", "relative_intensity": 94, "raman_active": true, "kinetic_energy": "O 66%, P 34%", "motion": "stretches P–O antisymmetrically"}, {"frequency_cm-1": 1038, "symmetry": "E (⊥ c)", "relative_intensity": 7, "raman_active": true, "kinetic_energy": "O 72%, P 27%", "motion": "stretches P–O antisymmetrically"}, {"frequency_cm-1": 1059, "symmetry": "A (∥ c)", "relative_intensity": 2, "raman_active": true, "kinetic_energy": "O 91%", "motion": "stretches P–O"}, {"frequency_cm-1": 1059, "symmetry": "E (⊥ c)", "relative_intensity": 9, "raman_active": true, "kinetic_energy": "O 90%", "motion": "stretches P–O"}, {"frequency_cm-1": 1070, "symmetry": "E (⊥ c)", "relative_intensity": 22, "raman_active": true, "kinetic_energy": "O 80%, P 19%", "motion": "stretches P–O"}, {"frequency_cm-1": 1071, "symmetry": "A (∥ c)", "relative_intensity": 0, "raman_active": true, "kinetic_energy": "O 74%, P 25%", "motion": "stretches P–O"}, {"frequency_cm-1": 1081, "symmetry": "E (⊥ c)", "relative_intensity": 48, "raman_active": true, "kinetic_energy": "O 76%, P 24%", "motion": "stretches P–O"}, {"frequency_cm-1": 1105, "symmetry": "A (∥ c)", "relative_intensity": 1, "raman_active": true, "kinetic_energy": "O 90%", "motion": "stretches P–O"}, {"frequency_cm-1": 1166, "symmetry": "A (∥ c)", "relative_intensity": 0, "raman_active": true, "kinetic_energy": "O 71%, P 29%", "motion": "stretches P–O antisymmetrically"}, {"frequency_cm-1": 1209, "symmetry": "A (∥ c)", "relative_intensity": 2, "raman_active": true, "kinetic_energy": "O 72%, P 28%", "motion": "stretches P–O antisymmetrically"}, {"frequency_cm-1": 1227, "symmetry": "A (∥ c)", "relative_intensity": 0, "raman_active": true, "kinetic_energy": "O 66%, P 34%", "motion": "stretches P–O antisymmetrically"}]}, "structure": {"cell": {"a": 8.588, "c": 21.866}, "sites": [["Ge", "3a", 0, 0, -0.0011], ["Ta", "3a", 0, 0, 0.2154], ["Ta", "3a", 0, 0, 0.4975], ["Ta", "3a", 0, 0, 0.712], ["P", "9b", 0.0097, 0.7293, 0.1015], ["P", "9b", 0.0154, 0.2994, 0.6067], ["O", "9b", -0.0057, 0.1881, 0.2636], ["O", "9b", 0.0286, 0.2033, 0.5491], ["O", "9b", 0.049, 0.8307, 0.76], ["O", "9b", 0.0605, 0.8574, 0.0473], ["O", "9b", 0.1646, 0.6918, 0.1106], ["O", "9b", 0.1595, 0.4557, 0.328], ["O", "9b", 0.1561, 0.6746, 0.8274], ["O", "9b", 0.1942, 0.4711, 0.6146]], "relaxed_in": "r²SCAN", "starting_structure": "a guess, made by putting other elements into another crystal's structure, and relaxing or resizing it with learned potentials"}, "ground_state": {"method": "r²SCAN", "program": "dft", "energy_above_hull_meV_per_atom": 7, "magnetic_order": "ferromagnetic"}, "notes_on_the_results": {"notes": ["In r²SCAN the gap is under 0.3 eV, so the crystal was relaxed again in PBEsol+U, with a U of 2.5 eV on Ta. These results are for that crystal, and the structure that is given is the one from which it began. The new cell is 0.9% larger, and its gap on the k-mesh is 0.79 eV.", "The second strongest line, at 996 cm⁻¹, is 94% as strong as the strongest, so a small error could make them change places.", "The Born charges, as means over directions and each element's atoms, are 4.75 for Ge, 6.42 for Ta, 4.40 for P and −2.10 for O. A line's dipole needn't follow from the mean Born charges, since their principal values run from 4.86 to 7.29 for Ta, from 3.19 to 5.49 for P and from −5.19 to −0.75 for O.", "The remaining notes are on the crystal's structure and ground state.", "Without a U, the gap in r²SCAN of a compound with moments on an open d shell can be several times too narrow."]}, "run_times": {"this_property": ["PBEsol+U single point, 2 runs (34 atoms, 3×3×3 k-mesh, spin-polarised): 32 to 41 s each on 4 vCPUs (Intel Xeon).", "PBEsol+U single point, 2 runs (34 atoms, spin-polarised): 31 s (98 k-points) and 50 s (128 k-points) on 16 vCPUs (Intel Xeon).", "PBEsol+U search for the lowest filling of the orbitals (34 atoms, 9 k-points, spin-polarised, light settings): 3.8 min on 4 vCPUs (Intel Xeon).", "PBEsol+U relaxation (34 atoms, 50 k-points, spin-polarised, 9 steps): 39 s on 16 vCPUs (Intel Xeon).", "PBEsol+U single point with band energies, 2 runs (34 atoms, 98 k-points, spin-polarised): 71 s (bands at 37 k-points) and 1.9 min (bands at 71 k-points) on 16 vCPUs (Intel Xeon).", "PBEsol+U DFPT Γ-point phonons, permittivity and Born charges with their ground state (34 atoms, 98 k-points, further k-points of its own for the field's response, spin-polarised): 24 min on 16 vCPUs (Intel Xeon).", "Together these used 8.1 vCPU-hours."]}}